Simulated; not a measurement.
{"formula": "MgNi", "space_group": "Fd-3m", "property": "Bader charges", "method": {"name": "r²SCAN, with Bader's analysis of the density", "program": "our DFT code", "known_error": "In our tests on over 100 crystals, our DFT code's and VASP's mean charges of an element differed by 0.01 e in the median, and by about 0.3 e at most, in perchlorates, where our DFT code's match a calculation with all the electrons."}, "notes": ["Sites are numbered by element in the order of the structure's list, and are given only where an element's atoms differ by 0.05 e or more.", "A Bader charge is not an oxidation state: in a salt it's usually smaller, and in an alloy it also counts how the atoms share the space.", "Our own script averages the atoms' charges, and gives any maximum of the density on a bond between two like atoms of a non-metal or metalloid to those atoms.", "Electrons between the atoms, as in an electride, count as an atom's unless the density has a maximum there."], "caution": "The crystal's structure or ground state is in some doubt; see the notes after the results.", "structure": {"origin_choice": 2, "cell": {"a": 11.233}, "sites": [["Mg", "48f", 0.4215, 0.125, 0.125], ["Ni", "16c", 0, 0, 0], ["Ni", "32e", 0.2039, 0.2039, 0.2039]], "relaxed_in": "r²SCAN", "starting_structure": "a guess, made by putting other elements into another crystal's structure, and relaxing or resizing it with learned potentials"}, "values": {"mean_charges_e": {"Mg": 1.42, "Ni": -1.42}, "charges_of_unlike_sites_e": {"Ni1": -0.83, "Ni2": -1.72}, "mean_basin_volumes_Å3": {"Mg": 7.4, "Ni": 22.1}}, "ground_state": {"method": "r²SCAN", "program": "our DFT code", "energy_above_hull_meV_per_atom": 8, "magnetic_order": "antiferromagnetic", "kind_of_order_is_decided_in_this_method": false}, "notes_on_the_results": {"notes": ["The remaining notes are on the crystal's structure and ground state.", "Learned potentials relaxed some other structures of this formula and put them higher, and DFT didn't calculate them, so one may still be lower.", "The magnetic order is undecided, since the lowest states are too close to rank with confidence. Only some starts reach its moments, and DFT often gives such a metal moments that the real one lacks, so this one's may not be real."]}, "run_times": {"this_property": ["Our DFT code, r²SCAN single point with Bader charges (48 atoms, 216 k-points, spin-polarised): 11 min on 16 vCPUs (Intel Xeon)."]}}